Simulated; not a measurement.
{"formula": "TlBa2Cu2CmO7", "space_group": "Pmm2", "property": "magnetic ground state among collinear orders", "method": {"name": "r²SCAN", "program": "dft", "known_error": "On compounds of Ce, Yb and the actinides in our tests, it told rightly whether a magnet has a net moment or is an antiferromagnet in 29 of 41, and gave moments to 30 of 43 that have no magnetic order."}, "notes": ["The moments are spins alone, and a site's is that within a sphere whose radius is about 0.4 of its atom's shortest bond.", "The values with spin–orbit coupling rest on a further run, with no atom moved and the spins started along c. All the others leave it out.", "Nearly all the compounds of Cm from which the hull is built are copies of like elements' compounds, so a missing competing phase is likelier than usual.", "With spin–orbit coupling a gap in r²SCAN is usually too narrow, so it needn't be nearer the real one than the gap without."], "caution": "Some of these results are doubtful; see the notes after them.", "values": {"magnetic_order": "antiferromagnetic", "kind_of_order_is_decided_in_this_method": true, "net_moment_μB_per_formula_unit": 0.0, "site_moments_μB": {"Cu": [0.49, -0.49], "Cm": [6.47, -6.47]}, "with_spin_orbit": {"sizes_of_spin_moments_μB": {"Cu": 0.47, "Cm": 6.27}}, "without_it_on_the_same_k_points": {"sizes_of_spin_moments_μB": {"Cu": 0.49, "Cm": 6.47}}, "list_of_orders": [{"order": "the ground state's order (spins opposed in half of the Cm–Cu pairs at 3.22 Å, all of the Cu–Cu pairs at 3.35 Å, all at 3.88 Å, all of the Cm–Cm pairs at 3.88 Å, all of the Cu–Cu pairs at 3.90 Å, all of the Cm–Cm pairs at 3.90 Å and all of the Cu–Cu pairs at 9.28 Å)", "energy_meV_per_magnetic_atom": -111}, {"order": "spins opposed in half of the Cm–Cu pairs at 3.22 Å, all of the Cu–Cu pairs at 3.35 Å, all at 3.88 Å, all of the Cm–Cm pairs at 3.88 Å, all of the Cu–Cu pairs at 3.90 Å, all of the Cm–Cm pairs at 3.90 Å and none of the Cu–Cu pairs at 9.28 Å", "energy_meV_per_magnetic_atom": -111}, {"order": "spins opposed in half of the Cm–Cu pairs at 3.22 Å, none of the Cu–Cu pairs at 3.35 Å, all at 3.88 Å, all of the Cm–Cm pairs at 3.88 Å, all of the Cu–Cu pairs at 3.90 Å, all of the Cm–Cm pairs at 3.90 Å and all of the Cu–Cu pairs at 9.28 Å", "energy_meV_per_magnetic_atom": -105}, {"order": "parallel spins (0.1 μB on Cu)", "energy_meV_per_magnetic_atom": 0}]}, "structure": {"cell": {"a": 3.877, "b": 12.63, "c": 3.901}, "sites": [["Tl", "1a", 0, 0, 0], ["Ba", "2h", 0.5, 0.2055, 0.4411], ["Cu", "2g", 0, 0.3675, 0.941], ["Cm", "1d", 0.5, 0.5, 0.4415], ["O", "1c", 0.5, 0, 0.3335], ["O", "2g", 0, 0.1655, 0.9253], ["O", "2g", 0, 0.3805, 0.441], ["O", "2h", 0.5, 0.3811, 0.9423]], "relaxed_in": "r²SCAN", "starting_structure": "a guess, made by putting other elements into another crystal's structure, with its cell estimated from like compounds, by learned potentials and a fit to DFT's volumes"}, "ground_state": {"method": "r²SCAN", "program": "dft", "energy_above_hull_meV_per_atom": 0}, "notes_on_the_results": {"notes": ["By their coarse meshes of k-points, the list's energies can be several meV off.", "Spins are opposed in all of the Cm–Cm pairs at 3.88 Å and in all at 3.90 Å. The spins form alternating (101) layers, 2.7 Å apart. The pairs that O bridges at over 140° are Cu–O–Cu at 3.88 Å (170°) and 3.90 Å (170°), all opposed.", "This is the lowest state found from 17 collinear starts. The list's distances and energies, per Cm, are from rougher runs with fewer k-points, on the structure relaxed from parallel spins. With the full k-points, and relaxed only where that promised a gain, this state lies 118 meV per Cm below parallel spins. Relaxing this order promised next to no gain, so its structure is the one to which the parallel start relaxed. The list leaves out further states, from −105 up.", "Without a U, the gap in r²SCAN of a compound with moments on an open d shell can be several times too narrow."]}}